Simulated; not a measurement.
{"film": "amorphous In–Ga–Zn oxide (In:Ga:Zn = 1:1:4)", "defect": "an oxygen vacancy", "series": "Oxygen vacancies in amorphous In–Ga–Zn oxide (In:Ga:Zn = 1:1:4), from site to site", "method": "Plane-wave PAW DFT in our DFT code, at the one k-point (¼, ¼, ¼) and at the film's own fixed lattice. r²SCAN found the structures, with the middle of a smooth cutoff at 330 eV in the searches and then at 540 eV. HSE06, DD-PBE0 and HISS are single points at those structures, at 510 eV. DD-PBE0 has 1/ε∞ = 0.272 of exact exchange, by the film's calculated ε∞, and HISS is a double range-separated hybrid. An even number of electrons was relaxed without spin, and then tested for a lower magnetic state in r²SCAN, but in the hybrids only at saddles with a narrow gap. \"HSE06, relaxed\" is no single point, but has each structure converged again in HSE06. At each charge DFT relaxed starting structures about the site, and for a full shell that stayed there a learned potential proposed more. The lowest form at the site was taken, which needn't be the lowest in the cell. Where hops were searched, it then settled, step by step, into any lower minimum that it reaches with its electrons kept, either over less than 0.2 eV or, if that minimum is no hop away, by a way no higher than its lowest hop. Values are for the settled form unless they say otherwise. A vacancy lies at that O site of the perfect film which is left over when all O are matched to those by the least movement, so it can move while trapped electrons stay on some of the same metals. An ionised one often settles at another site, and its main level then includes that move. Annealing, which wasn't done, would let an ionised one find lower sites and the glass close up further about it, and so raise its levels. A hop moves an O or H by over 1.5 Å to another site, or changes what an H is bonded to. It keeps any trapped electrons at every minimum and saddle on its way, and in r²SCAN has a barrier back of at least 0.15 eV. Its barrier is r²SCAN's highest saddle over the start, with no zero-point energy or correction for images. Where it has several, those within 0.1 eV of that one were tested too, and some lower ones, as where its prefactor is large. Its rate adds the waiting time over any of them that lengthens the wait by a quarter or more in some method. An untested one may still be the slowest. A rate is along that one way, and counts no time in any minimum but the start. A hop's end may fall further. A single hop may be undone, so these aren't the activation energies of diffusion. Climbing-image nudged elastic bands (NEBs) ran towards the likeliest neighbouring minima. A saddle was sought at each hump, and any that converged was relaxed down both sides, until saddles, or NEBs with no hump, joined the two ends, or a few rounds had run. The lowest hops found are given, with each sort of end in turn. Rates are from harmonic transition-state theory with quantum modes and no thermal expansion, times Skodje and Truhlar's tunnelling factor for a parabolic barrier. A prefactor is one saddle's rate divided by exp(−barrier/kT), so it includes the zero-point energy, which the barrier leaves out. Every method's rate has r²SCAN's prefactor, in which any other mode within 15 cm⁻¹ of zero counts as 15. The modes are the whole cell's, at the lower cutoff. Structures and charges are r²SCAN's. In, Ga and Zn count as bonded to O within 2.65, 2.35 and 2.5 Å, and to H within 2.45, 2.2 and 2.25. A bond to O is broken or made if it passes that by 0.15 Å on both sides. Coordinates are in Å from the O, the vacant site, the H or the middle of two H.", "film's_making": "The film is modelled by 6 cubic, periodic and stoichiometric cells of 156 atoms, with no surface and no hydrogen of their own. A learned potential cooled each from a melt, at 10 K/ps from 1,900 to 700 K, at no pressure. 2 more of this film's cells were dropped for beginning to crystallise. r²SCAN relaxed the cells to zero pressure, though a cube keeps a shear stress of about 1 GPa, and aged them: it put a vacancy (neutral, and +2) or a proton at each O, or a hydride beside each metal atom, relaxed, undid that and relaxed again, and kept any form that was over 0.04 eV lower with no O–O or metal–metal bond. A wider search can still find lower ones. A sputtered or ALD film isn't made so, and its structure may differ.", "known_errors": "At 34 sites r²SCAN's search was repeated with twice the effort and another seed. Of their 50 lowest barriers, 37 stayed within 0.05 eV. The rest moved by a median of 24%, and three several-fold, mostly as the defect began in another form. At the full cutoff and with opposite finite differences, 12 hops' r²SCAN prefactors moved by 0.08 of a decade (root mean square; 20%), but the harmonic approximation itself wasn't tested. Converged again in cells eight times as large, in r²SCAN at the lower cutoff, 61 barriers moved by 0.10 eV (root mean square; 12% of their mean), and most where the defect rearranges the film widely. Nine more had saddles whose filled level lay over r²SCAN's conduction edge or within 0.3 eV of it, and at least four of those ionised. Even with their electrons kept at the defect, the nine fell by 25% on average (17% in HSE06 at those structures), and two by over 75%. At the same structures, 31 r²SCAN barriers differed in VASP by 0.05 eV (root mean square; 6%). Against the RPA at the same structures, 36 barriers of defects with H were on average 12% lower in r²SCAN, and 7 to 8% in HSE06 and DD-PBE0, while HISS's scattered by 12%. For 24 of bare vacancies, the root mean square difference was 5% in HSE06 and DD-PBE0, 10% in r²SCAN and 14% in HISS. ", "lab_check": "We found no measured barrier or rate that is known to be this defect's, so these values are unchecked. Models of films' anneals and transistors' drift that were built on like calculations have missed their tests against measurements.", "cell": {"atoms": "In12 Ga12 Zn48 O84", "side_Å": 12.43, "film's_density_g/cm³": 5.7}, "site": "cell 2, site 146 (InGaZn), an O that was chosen at random, apart from its cell's others, but its defect then led to a lower form of the cell, in which it needn't be a typical one", "charges": [{"charge": "+2", "start": {"vacant_O_site_in_the_perfect_film": {"its_metals_(and_how_many_O_each_has)": "Ga at 1.81 Å (4 O), Zn at 2.01 Å (4 O), In at 2.08 Å (6 O)", "Bader_charge_e": -1.3, "electron's_potential_energy_over_the_mean_at_O_eV": 0.52}}, "search": "11 relaxations at neighbouring places, 21 NEBs and 20 saddles", "hops": [{"hop": "the vacancy moves", "saddles_on_the_way": 2, "at_the_highest": "a rearrangement on the way", "film's_change": {"furthest_move": "O by 1.93 Å", "move_over_0.5_Å": "6 O, 2 Ga and 1 Zn", "bonds_broken": "2 Ga–O and 2 Zn–O", "bonds_made": "1 In–O, 2 Ga–O and 2 Zn–O"}, "saddle": {"its_unstable_mode_moves_most": "O", "moving_O's_metals": "Zn at 1.90 Å (4 O), Zn at 1.96 Å (4 O), Zn at 2.12 Å (5 O), Zn at 2.13 Å (4 O)", "atoms_within_3.5_Å_of_the_moving_O_xyz": "O 0.00 0.00 0.00; Zn -1.62 0.06 -1.00; Zn 0.91 1.73 0.18; Zn -0.77 -0.03 1.98; Zn 0.36 -2.06 0.40; Ga 1.12 -0.17 -2.20; O 2.47 0.91 -0.77; O 0.22 1.98 1.96; O -0.61 -0.91 -2.62; O 2.31 -1.71 0.34; O -1.14 -2.05 1.69; O -3.17 -0.55 -0.10; O 0.51 1.41 -2.94; Ga 3.30 -0.22 0.54; O 0.50 -3.10 -1.23; O -2.29 1.41 -2.12", "imaginary_wavenumber_cm⁻¹": 101}, "end": {"metals_about_the_emptied_site": "Ga2Zn"}, "end_over_the_start_eV": {"r²SCAN": 0.53, "HSE06": 0.69, "DD-PBE0": 0.72, "HISS": 0.86, "HSE06, relaxed": 0.7}, "barrier_eV": {"r²SCAN": 0.74, "HSE06": 0.88, "DD-PBE0": 0.92, "HISS": 1.12, "HSE06, relaxed": 0.89}, "barrier's_range_across_methods": {"eV": 0.38, "percent_of_their_mean": 41}, "zero-point_change_eV": -0.07, "other_saddles_that_slow_it": [{"over_r²SCAN's_highest_eV": {"r²SCAN": -0.05, "HSE06": -0.14, "DD-PBE0": -0.16, "HISS": -0.29}, "imaginary_wavenumber_cm⁻¹": 135, "zero-point_change_eV": -0.03, "prefactor_THz": {"100 °C": 12.0, "250 °C": 11.0, "400 °C": 10.0}}], "rates": {"100 °C": {"prefactor_THz": 57.0, "log10_of_the_rate_per_second": {"r²SCAN": 3.4, "HSE06": 1.8, "DD-PBE0": 1.3, "HISS": -1.4, "HSE06, relaxed": 1.7}, "range_in_decades": 4.7}, "250 °C": {"prefactor_THz": 43.0, "log10_of_the_rate_per_second": {"r²SCAN": 6.1, "HSE06": 5.1, "DD-PBE0": 4.7, "HISS": 2.8, "HSE06, relaxed": 5.0}, "range_in_decades": 3.2}, "400 °C": {"prefactor_THz": 38.0, "log10_of_the_rate_per_second": {"r²SCAN": 7.6, "HSE06": 6.9, "DD-PBE0": 6.6, "HISS": 5.2, "HSE06, relaxed": 6.8}, "range_in_decades": 2.4}}, "notes": ["Its rates count the other saddle given too, while the barrier and the prefactor beside them are those of r²SCAN's highest alone. A height over it is from single points at both saddles, as the search left them, with spin tested only at a narrow gap. Relaxed HSE06 takes HSE06's."]}, {"hop": "the vacancy moves", "saddles_on_the_way": 2, "at_the_highest": "a rearrangement on the way", "film's_change": {"furthest_move": "O by 1.95 Å", "move_over_0.5_Å": "2 O, 2 Ga and 1 Zn", "bonds_broken": "2 Ga–O and 3 Zn–O", "bonds_made": "2 Ga–O and 2 Zn–O"}, "saddle": {"its_unstable_mode_moves_most": "O", "moving_O's_metals": "Zn at 1.85 Å (4 O), In at 2.00 Å (5 O)", "atoms_within_3.5_Å_of_the_moving_O_xyz": "O 0.00 0.00 0.00; Zn 0.12 1.71 -0.69; In 1.46 -1.33 0.33; O -1.93 1.91 -0.63; O 0.93 -2.78 -1.15; O 3.12 0.07 0.41; O 1.23 2.96 0.51; Zn -0.87 -2.72 -1.61; In -2.46 0.50 -2.12; Ga -0.46 1.22 3.04; O 1.26 -2.42 2.16", "imaginary_wavenumber_cm⁻¹": 92}, "end": {"metals_about_the_emptied_site": "InGaZn"}, "end_over_the_start_eV": {"r²SCAN": -0.24, "HSE06": -0.31, "DD-PBE0": -0.33, "HISS": -0.51, "HSE06, relaxed": -0.31}, "barrier_eV": {"r²SCAN": 0.97, "HSE06": 0.98, "DD-PBE0": 0.97, "HISS": 0.9, "HSE06, relaxed": 0.98}, "barrier's_range_across_methods": {"eV": 0.08, "percent_of_their_mean": 9}, "zero-point_change_eV": 0.05, "rates": {"100 °C": {"prefactor_THz": 0.23, "log10_of_the_rate_per_second": {"r²SCAN": -1.7, "HSE06": -1.8, "DD-PBE0": -1.8, "HISS": -0.7, "HSE06, relaxed": -1.9}, "range_in_decades": 1.1}, "250 °C": {"prefactor_THz": 0.3, "log10_of_the_rate_per_second": {"r²SCAN": 2.2, "HSE06": 2.1, "DD-PBE0": 2.1, "HISS": 2.8, "HSE06, relaxed": 2.0}, "range_in_decades": 0.8}, "400 °C": {"prefactor_THz": 0.34, "log10_of_the_rate_per_second": {"r²SCAN": 4.3, "HSE06": 4.2, "DD-PBE0": 4.2, "HISS": 4.8, "HSE06, relaxed": 4.2}, "range_in_decades": 0.6}}}, {"hop": "the vacancy moves", "saddles_on_the_way": 2, "film's_change": {"furthest_move": "O by 2.56 Å", "move_over_0.5_Å": "2 O, 2 Ga and 2 Zn", "bonds_broken": "2 Ga–O and 5 Zn–O", "bonds_made": "1 In–O, 2 Ga–O and 2 Zn–O"}, "saddle": {"its_unstable_mode_moves_most": "Ga", "moving_O's_metals": "Zn at 2.00 Å (4 O), In at 2.08 Å (5 O), Zn at 2.12 Å (4 O)", "atoms_within_3.5_Å_of_the_moving_O_xyz": "O 0.00 0.00 0.00; Zn 0.64 -0.06 1.89; In 1.24 0.28 -1.65; Zn -0.42 -2.07 0.23; Ga -0.71 2.20 0.88; O 0.94 1.90 1.55; O -1.33 -0.06 2.48; O -2.28 -1.80 0.01; In -2.88 -0.21 1.07; O -2.51 1.85 0.86; O 0.62 -1.28 -2.95; O 2.73 -1.26 -1.33", "imaginary_wavenumber_cm⁻¹": 105}, "end": {"metals_about_the_emptied_site": "InGaZn2"}, "end_over_the_start_eV": {"r²SCAN": 0.41, "HSE06": 0.41, "DD-PBE0": 0.42, "HISS": 0.37, "HSE06, relaxed": 0.41}, "barrier_eV": {"r²SCAN": 1.17, "HSE06": 1.24, "DD-PBE0": 1.26, "HISS": 1.31, "HSE06, relaxed": 1.23}, "barrier's_range_across_methods": {"eV": 0.14, "percent_of_their_mean": 11}, "zero-point_change_eV": -0.03, "rates": {"100 °C": {"prefactor_THz": 30.0, "log10_of_the_rate_per_second": {"r²SCAN": -2.4, "HSE06": -3.3, "DD-PBE0": -3.6, "HISS": -4.2, "HSE06, relaxed": -3.1}, "range_in_decades": 1.9}, "250 °C": {"prefactor_THz": 29.0, "log10_of_the_rate_per_second": {"r²SCAN": 2.2, "HSE06": 1.5, "DD-PBE0": 1.3, "HISS": 0.8, "HSE06, relaxed": 1.6}, "range_in_decades": 1.3}, "400 °C": {"prefactor_THz": 28.0, "log10_of_the_rate_per_second": {"r²SCAN": 4.7, "HSE06": 4.1, "DD-PBE0": 4.0, "HISS": 3.6, "HSE06, relaxed": 4.3}, "range_in_decades": 1.0}}}]}, {"charge": "0", "start": {"vacant_O_site_in_the_perfect_film": {"its_metals_(and_how_many_O_each_has)": "Ga at 1.81 Å (4 O), Zn at 2.01 Å (4 O), In at 2.08 Å (6 O)", "Bader_charge_e": -1.3, "electron's_potential_energy_over_the_mean_at_O_eV": 0.52}, "trapped_electrons": {"of_the_highest_filled_level": "Ga with 3 O has 25% (and gains 0.75 e), In with 5 O has 14% (and gains 0.39 e)", "closest_of_those_metals": "Ga–In at 2.82 Å, against 3.50 in the perfect film"}}, "search": "12 relaxations at neighbouring places, 12 NEBs and 16 saddles", "ionising": "It can give electrons to the conduction band. In r²SCAN the lowest such way found has its top 0.56 eV over the start. That is only an upper bound, and has no rate, since the band lies well over its true edge at this k-point. That way is lower than any hop that was found at this charge, so in r²SCAN it would probably ionise first.", "hops": [{"hop": "the vacancy moves", "saddles_on_the_way": 1, "film's_change": {"furthest_move": "O by 3.49 Å", "move_over_0.5_Å": "3 O, 3 Zn and 1 Ga", "bonds_broken": "5 Zn–O", "bonds_made": "1 Ga–O and 5 Zn–O"}, "saddle": {"its_unstable_mode_moves_most": "O", "moving_O's_metals": "Zn at 1.96 Å (4 O), In at 2.09 Å (5 O), Zn at 2.12 Å (4 O)", "atoms_within_3.5_Å_of_the_moving_O_xyz": "O 0.00 0.00 0.00; Zn -0.79 -1.55 -0.92; In 2.07 -0.32 -0.01; Zn 0.51 1.99 -0.54; Ga 0.17 1.77 2.12; O 1.88 1.20 -1.67; O -1.18 -2.27 1.21; O 1.77 -1.43 1.90; O -1.33 2.61 -0.75; O -1.58 -0.73 -2.54; In -1.95 -0.77 2.36; O -1.66 1.29 2.46; In -1.98 1.33 -2.33", "imaginary_wavenumber_cm⁻¹": 153}, "end": {"trapped_electrons": {"of_the_highest_filled_level": "Zn with 2 O has 23% (and gains 0.58 e), In with 5 O has 14% (and gains 0.49 e)", "closest_of_those_metals": "Zn–In at 2.71 Å, against 3.41 in the perfect film"}, "metals_about_the_emptied_site": "InZn3"}, "end_over_the_start_eV": {"r²SCAN": 0.12, "HSE06": 0.15, "DD-PBE0": 0.17, "HISS": 0.29, "HSE06, relaxed": 0.09}, "barrier_eV": {"r²SCAN": 2.09, "HSE06": 2.39, "DD-PBE0": 2.55, "HISS": 3.13, "HSE06, relaxed": 2.4}, "barrier's_range_across_methods": {"eV": 1.03, "percent_of_their_mean": 41}, "zero-point_change_eV": -0.13, "rates": {"100 °C": {"prefactor_THz": 12000.0, "log10_of_the_rate_per_second": {"DD-PBE0": -18.4}}, "250 °C": {"prefactor_THz": 7200.0, "log10_of_the_rate_per_second": {"DD-PBE0": -8.7}}, "400 °C": {"prefactor_THz": 5900.0, "log10_of_the_rate_per_second": {"DD-PBE0": -3.4}}}, "notes": ["At the saddle, in r²SCAN, HSE06, HISS and relaxed HSE06, the highest filled level lies over the conduction edge or within 0.3 eV of it, so in a larger cell the band may take its electrons.", "At the saddle, in HISS, two electrons are unpaired, though the structure was found without spin.", "Its prefactor is unusually large, as the modes are much softer at the saddle. The harmonic rate may be too high."]}]}], "note_on_the_runs": "A run of rough relaxations has up to four, with the time of all and the steps of the longest.", "run_times": ["rough r²SCAN relaxations of a search, in our DFT code, 6 runs (155 atoms): 219 to 345 s each on 8 vCPUs (AMD EPYC).", "rough r²SCAN bands, with their saddles and descents, in our DFT code, 33 runs (155 atoms): 118 to 1,828 s each on 8 vCPUs (AMD EPYC, Intel Xeon).", "r²SCAN saddle search and single point, in our DFT code, 5 runs (155 atoms): 222 to 977 s each on 8 vCPUs (AMD EPYC, Intel Xeon).", "single points in HSE06, DD-PBE0, HISS, with the search for lower states, in our DFT code, 6 runs (155 atoms): 34 to 47 s each on one H200.", "HSE06 saddle search and single point, in our DFT code, 3 runs (155 atoms): 29 to 37 s each on one H200.", "r²SCAN relaxation and single point, in our DFT code, 4 runs (155 atoms): 151 to 236 s each on 8 vCPUs (AMD EPYC).", "HSE06 relaxation and single point, in our DFT code, 3 runs (155 atoms): 19 to 26 s each on one H200.", "the whole cell's rough r²SCAN force constants, by finite differences, in our DFT code, 4 runs (155 atoms): 147 to 171 s each on one H200.", "single points in HSE06, DD-PBE0, HISS, with the search for lower states, in our DFT code, 2 runs (155 atoms): 50 to 239 s each on one H100.", "HSE06 saddle search and single point, in our DFT code (155 atoms): 40 s on one H100.", "HSE06 relaxation and single point, in our DFT code (155 atoms): 43 s on one H100.", "the whole cell's rough r²SCAN force constants, by finite differences, in our DFT code, 3 runs (155 atoms): 162 to 200 s each on one H100.", "single points in r²SCAN, HSE06, DD-PBE0, HISS, with the search for lower states, in our DFT code, 2 runs (155 atoms): 38 to 49 s each on one H100."]}